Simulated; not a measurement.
{"formula": "Sc2AgIn3", "space_group": "Pmm2", "property": "plasma frequency and Fermi velocity", "method": {"name": "r²SCAN", "program": "The DFT code and BoltzTraP2 26.3.1", "known_error": "In our tests on 28 metals, its plasma frequencies missed the measured ones by 13% in the median and were mostly too high, most of all in the magnets Fe and FeSn, at 1.7 and 2.6 times the measured."}, "notes": ["BoltzTraP2 interpolated the bands from 273 irreducible k-points. The sums over the Fermi surface are at 300 K, without spin–orbit coupling. The plasma frequency is Drude's, unscreened. All electrons are taken to have one mean free path λ, which isn't calculated. Correlations that make electrons heavier are left out."], "structure": {"cell": {"a": 3.277, "b": 4.816, "c": 8.305}, "sites": [["Sc", "1a", 0, 0, 0], ["Sc", "1b", 0, 0.5, 0.4965], ["Ag", "1c", 0.5, 0, 0.6717], ["In", "1c", 0.5, 0, 0.3451], ["In", "1d", 0.5, 0.5, 0.1622], ["In", "1d", 0.5, 0.5, 0.8201]], "relaxed_in": "r²SCAN", "starting_structure": "a guess, made by putting other elements into a structure that a learned potential had relaxed, and scaling its cell"}, "values": {"plasma_frequency_eV": 3.83, "rms_fermi_velocity_1e5_m_per_s": 4.69, "resistivity_times_mean_free_path_1e-16_ohm_m2": 16.8, "lowest_plasma_frequency_eV": 3.39, "highest_plasma_frequency_eV": 4.42, "resistivity_times_mean_free_path_along_best_axis_1e-16_ohm_m2": 13.2, "resistivity_times_mean_free_path_along_worst_axis_1e-16_ohm_m2": 22.5}, "ground_state": {"method": "r²SCAN", "program": "dft", "energy_above_hull_meV_per_atom": 41, "magnetic_order": "none"}, "notes_on_the_results": {"notes": ["The plasma frequency is 4.42 eV along a, 3.61 along b and 3.39 along c, with a root mean square of 3.83. On their own k-mesh, these sums have 0.56 states per eV and atom at the Fermi level.", "The resistivity times λ is 13.2 × 10⁻¹⁶ Ω m² along a, 17.0 along b and 22.5 along c, with a harmonic mean of 16.8."]}, "run_times": {"this_property": ["r²SCAN single point with band energies (6 atoms, 324 k-points, bands at 112 k-points): 20 s on 4 vCPUs (AMD EPYC).", "r²SCAN single point with band energies, 2 runs (6 atoms, 324 k-points): 9 s (bands at 273 k-points) and 13 s (bands at 320 k-points) on 16 vCPUs (AMD EPYC).", "BoltzTraP2, band interpolation and Boltzmann transport, 2 runs (6 atoms, 4 bands): 7 s (112 irreducible k-points) and 7 s (273 irreducible k-points) on 4 vCPUs (AMD EPYC).", "Together these used 8.1 vCPU-minutes."]}}